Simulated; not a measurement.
{"material": "P6₃/mmc Ru(10-10) on Pm-3m SrTiO₃(100)", "family": "metals on semiconductors and insulators", "design": {"substrate": "SrTiO3", "film": "Ru", "fit": 1}, "method": "One abrupt interface between two stoichiometric slabs in vacuum, at 0 K, with the film strained to the substrate. Indices are on the axes of each space group's standard setting. Each crystal was relaxed beforehand in r²SCAN+rVV10 in VASP. The learned potential PET-MAD ranked its faces and endings, and with D3 chose the arrangement, and but for magnetic metals and some other magnets set the film's thinning and inner displacements and each slab's far face, which DFT holds as they are. r²SCAN+rVV10 in our DFT code (PAW, 480 eV, dipole correction) relaxed up to 6 Å on each side of the interface, and the same atoms of each slab alone, for up to three pairs of endings. The values are those of the pair with the highest work of separation less the cost of its two cuts, which is the potential's less what the bare slabs gain in DFT. Band edges are those of the unstrained bulk crystals in HSE06, plus any spin–orbit shift from r²SCAN in VASP, lined up by the atoms' potentials in each slab's middle, and followed to the interface along any field there.", "check_against_measurements": {"summary": "The barriers were compared with published measurements on 249 pairs, whatever face was measured and with a pair's two barriers related by its measured gap, and were 0.45 eV off for electrons and 0.53 for holes (root mean square), with the largest misses on wide gaps. Their differences between two substrates under one metal beat predicting none, though for electrons only narrowly without the gaps of over 5 eV, but those between two metals on one substrate didn't: they were 0.44 eV off against 0.38, though 70% of those measured at 0.2 eV or more had the right sign. The works were compared with those of 62 pairs, mostly from liquid drops on ceramics or glass and then raised by 28% (the median by which the solid metals' calculated surface energies exceed their liquids' measured surface tensions), and were 0.76 J/m² too high on average, most of all on nitrides, SiC and diamond, and their differences were worse than predicting none (1.04 against 0.54 J/m²). The dipole is unchecked. Where two metals' barriers were calculated to differ by 0.65 eV or more, the measured difference was typically a third of that, so a ranking of metals is the calculation's, and may not hold in real contacts. The 25 electron barriers that were calculated at 0.6 eV or less, with 1.5 eV or more for holes, were 0.5 eV too low on average. About a fifth of the library was added after this comparison: most of its magnets, ordered alloys and semimetals, every crystal of over 24 atoms, and those with Pr, Nd or a noble gas. Eleven electron barriers with those metals, seven of them Cr's, were then 0.77 eV off, or 0.43 without Cr on BN, which was 2.2 eV too low. Three more were stopped unfinished.", "properties": {"electron barrier": {"bar": "missed, with an error in a change of substrate of 0.63 eV, against a bar of 0.40 and 1.31 for predicting no change", "least_change_taken_as_resolved": "0.65 eV"}, "hole barrier": {"bar": "missed, with an error in a change of substrate of 0.80 eV, against a bar of 0.40 and 1.71 for predicting no change", "least_change_taken_as_resolved": "0.8 eV"}}, "failed": {"a barrier's change between two metals on one substrate": "an error of 0.44 eV, against a bar of 0.40 and 0.38 for predicting no change", "work of separation": "an error in a change of 1.04 J/m², against a bar of 0.45 and 0.54 for predicting no change"}}, "known_limit": "Against measurements of liquid metals on crystals with a gap, this method's works of separation did worse than predicting no change. They are those of ideal, clean faces, and can be many times the measured ones, above all on diamond, SiC and nitrides.", "warnings": ["Nothing tests how far the two crystals would react in time, or whether this interface could be grown. Other faces, endings or oxygen contents can give very different values."], "substrate": {"formula": "SrTiO3", "space_group": "Pm-3m", "lattice_lengths_A": [3.902, 3.902, 3.902], "face": "(100)", "cells_in_the_ending": 1, "outer_planes_before_relaxing": "TiO₂, SrO at 2.0 Å", "on_the_relaxed_bare_face": "each element's outermost atom lies at a depth of 0.0 Å for O, 0.1 Å for Ti and 1.8 Å for Sr", "hse06_gap_eV": 3.34, "r2scan_rvv10_gap_without_spin_orbit_coupling_eV": 2.27, "spin_orbit_coupling_included": true, "bare_ionisation_energy_eV": 7.17, "bare_electron_affinity_eV": 3.83}, "film": {"formula": "Ru", "space_group": "P6_3/mmc", "lattice_lengths_A": [2.699, 2.699, 4.267], "face": "(10-10)", "cells_in_the_ending": 1, "outer_planes_before_relaxing": "Ru, Ru at 0.8 Å, Ru at 2.3 Å", "note": "The lattice lengths are the unstrained crystal's, and the bare levels the strained film's.", "bare_work_function_eV": 4.81}, "fit": "4 cells of Ru(10-10) on 3 of SrTiO₃(100), with [1-210] along [011], in 45.7 Å² and 115 atoms; the film is strained by +2.2% and −3.0% in the plane and +0.4% along its normal", "values": {"electron_barrier_eV": 0.65, "hole_barrier_eV": 2.69, "work_of_separation_J_per_m2": 2.33, "shortest_distance_across_A": 2.05, "interface_dipole_eV": 0.33}, "standard_errors": {}, "definitions": {"electron_barrier_eV": "The substrate's conduction edge less the Fermi level.", "hole_barrier_eV": "The Fermi level less the substrate's valence edge.", "work_of_separation_J_per_m2": "The energy to part the interface into two relaxed slabs, with the film still strained.", "shortest_distance_across_A": "The shortest distance between an atom of the substrate and one of the film.", "interface_dipole_eV": "How far joining raises the film's levels against the substrate's, from where a common vacuum level puts them."}, "search": ["the learned potential PET-MAD, with D3's dispersion, relaxed 32 placings of 2 pairs of endings, and has a work of separation of 2.37 J/m² for this one", "SrTiO₃ ends, before relaxing and in one cell of its face, in TiO₂, SrO at 2.0 Å", "Ru ends, before relaxing and in one cell of its face, in Ru, Ru at 0.8 Å, Ru at 2.3 Å"], "other_endings": ["in the same DFT with SrTiO₃ ending in SrO, TiO₂ at 2.0 Å, which ranks 1.06 J/m² behind: electron barrier 0.56 eV, hole barrier 2.77 eV, dipole +2.99 eV and work of separation 1.28 J/m², with a bare ionisation energy of 4.59 eV for SrTiO₃ and Ru–O nearest across (its joined cell's furthest atom, of Sr, moved 0.26 Å; less sure, for states deep in a bare slab's gap)"], "bonding": "shortest distance across 2.05 Å (Ru–O, the film's atom first); contacts within 1.17 times their covalent radii and 0.7 Å of both atoms' shortest: Ru–O 8.8 per nm² at 2.05 Å, Ru–Ti 15.3 per nm² at 2.73–3.25 Å", "structure": {"cell_A": [[3.902, 3.902, 0.0], [-7.804, 3.902, 0.0], [0.0, 0.0, 43.2]], "symbols": "Sr O Ti O O Sr O Ti O O Sr O Ti O O Sr O Ti O O Sr O Ti O O Sr O Ti O O Sr O Ti O O Sr O Ti O O Sr O Ti O O Sr O Ti O O Sr O Ti O O Sr O Ti O O Sr O Ti O O Sr O Ti O O Sr O Ti O O Ru Ru Ru Ru Ru Ru Ru Ru Ru Ru Ru Ru Ru Ru Ru Ru Ru Ru Ru Ru Ru Ru Ru Ru Ru Ru Ru Ru Ru Ru Ru Ru Ru Ru Ru Ru Ru Ru Ru Ru", "substrate_atoms": 75, "positions_from_the_learned_potential_A": [[-3.9, 3.9, 7.03], [-1.95, 5.85, 6.82], [-1.95, 5.85, 8.72], [-3.9, 5.85, 8.76], [-1.95, 3.9, 8.76], [-3.9, 3.9, 10.77], [-1.95, 5.85, 10.73], [-1.95, 5.85, 12.66], [-3.9, 5.85, 12.66], [-1.95, 3.9, 12.66], [-3.9, 3.9, 14.62], [-1.95, 5.85, 14.62], [-1.95, 5.85, 16.57], [-3.9, 5.85, 16.57], [-1.95, 3.9, 16.57], [-3.9, 3.9, 18.52], [-1.95, 5.85, 18.52], [-1.97, 5.86, 20.45], [-3.91, 5.85, 20.43], [-1.94, 3.9, 20.52], [-3.97, 3.97, 22.37], [-2.11, 6.02, 22.37], [-1.85, 5.75, 24.24], [-3.88, 5.82, 24.44], [-1.95, 3.9, 23.97], [-7.8, 3.9, 7.03], [-5.86, 5.85, 6.82], [1.95, 1.95, 8.72], [-0.0, 1.95, 8.76], [-5.85, 3.9, 8.76], [-7.8, 3.9, 10.77], [-5.85, 5.85, 10.73], [1.95, 1.95, 12.66], [0.0, 1.95, 12.66], [-5.85, 3.9, 12.66], [0.0, 0.0, 14.62], [1.95, 1.95, 14.62], [1.95, 1.95, 16.57], [0.0, 1.95, 16.57], [-5.85, 3.9, 16.57], [0.0, 0.0, 18.52], [1.95, 1.95, 18.52], [1.94, 1.95, 20.43], [0.02, 1.95, 20.43], [-5.84, 3.92, 20.43], [3.9, 3.9, 22.49], [-5.85, 5.86, 22.51], [1.95, 1.95, 24.49], [-0.02, 1.99, 24.44], [-5.82, 3.89, 24.44], [0.0, 3.9, 7.03], [-1.95, 1.95, 6.82], [-1.95, 1.95, 8.72], [-0.0, 5.85, 8.76], [1.95, 3.9, 8.76], [0.0, 3.9, 10.77], [-1.95, 1.95, 10.73], [-1.95, 1.95, 12.66], [-3.9, 1.95, 12.66], [1.95, 3.9, 12.66], [0.0, 3.9, 14.62], [-1.95, 1.95, 14.62], [-1.95, 1.95, 16.57], [-3.9, 1.95, 16.57], [1.95, 3.9, 16.57], [0.0, 3.9, 18.52], [-1.95, 1.95, 18.52], [-1.95, 1.94, 20.46], [-3.9, 1.95, 20.52], [1.95, 3.89, 20.43], [0.06, 3.83, 22.37], [-1.79, 1.79, 22.37], [-2.05, 2.05, 24.24], [-3.9, 1.95, 23.97], [1.92, 3.93, 24.44], [-2.92, 2.93, 36.38], [-3.41, 5.37, 35.71], [-1.95, 3.9, 34.17], [-2.43, 6.34, 33.4], [-2.92, 2.93, 31.82], [-3.41, 5.37, 31.06], [-1.95, 3.9, 29.47], [-2.43, 6.34, 28.7], [-2.92, 2.93, 27.17], [-3.43, 5.39, 26.41], [-7.8, 3.91, 36.38], [-0.48, 2.44, 35.71], [-6.82, 4.88, 34.17], [0.49, 3.42, 33.4], [-7.8, 3.91, 31.82], [-0.49, 2.44, 31.06], [-6.83, 4.87, 29.49], [0.49, 3.42, 28.72], [-7.8, 3.9, 27.23], [-0.46, 2.42, 26.41], [-0.97, 4.88, 36.38], [-5.36, 3.42, 35.71], [-3.9, 1.95, 34.17], [-4.39, 4.39, 33.4], [-0.97, 4.88, 31.82], [-5.36, 3.41, 31.06], [-3.9, 1.95, 29.47], [-4.38, 4.38, 28.72], [-0.97, 4.88, 27.17], [-5.38, 3.44, 26.4], [-5.85, 5.86, 36.38], [1.47, 4.39, 35.71], [-4.87, 6.83, 34.17], [-1.46, 1.47, 33.4], [-5.85, 5.86, 31.82], [1.47, 4.4, 31.06], [-4.86, 6.84, 29.49], [-1.47, 1.47, 28.7], [-5.85, 5.85, 27.27], [1.49, 4.37, 26.41]], "relaxed_positions_A": [[-3.9, 3.9, 7.03], [-1.95, 5.85, 6.82], [-1.95, 5.85, 8.72], [-3.9, 5.85, 8.76], [-1.95, 3.9, 8.76], [-3.9, 3.9, 10.77], [-1.95, 5.85, 10.73], [-1.95, 5.85, 12.66], [-3.9, 5.85, 12.66], [-1.95, 3.9, 12.66], [-3.9, 3.9, 14.62], [-1.95, 5.85, 14.62], [-1.95, 5.85, 16.57], [-3.9, 5.85, 16.57], [-1.95, 3.9, 16.57], [-3.9, 3.9, 18.52], [-1.95, 5.85, 18.52], [-1.96, 5.86, 20.47], [-3.92, 5.85, 20.42], [-1.95, 3.9, 20.53], [-3.97, 3.97, 22.37], [-2.13, 6.02, 22.37], [-1.85, 5.76, 24.24], [-3.88, 5.81, 24.47], [-1.95, 3.9, 23.97], [-7.8, 3.9, 7.03], [-5.86, 5.85, 6.82], [1.95, 1.95, 8.72], [-0.0, 1.95, 8.76], [-5.85, 3.9, 8.76], [-7.8, 3.9, 10.77], [-5.85, 5.85, 10.73], [1.95, 1.95, 12.66], [0.0, 1.95, 12.66], [-5.85, 3.9, 12.66], [0.0, 0.0, 14.62], [1.95, 1.95, 14.62], [1.95, 1.95, 16.57], [0.0, 1.95, 16.57], [-5.85, 3.9, 16.57], [0.0, 0.0, 18.52], [1.95, 1.95, 18.52], [1.95, 1.95, 20.43], [0.02, 1.95, 20.42], [-5.85, 3.92, 20.43], [3.9, 3.9, 22.49], [-5.85, 5.85, 22.52], [1.95, 1.95, 24.49], [-0.02, 1.99, 24.47], [-5.81, 3.88, 24.47], [0.0, 3.9, 7.03], [-1.95, 1.95, 6.82], [-1.95, 1.95, 8.72], [-0.0, 5.85, 8.76], [1.95, 3.9, 8.76], [0.0, 3.9, 10.77], [-1.95, 1.95, 10.73], [-1.95, 1.95, 12.66], [-3.9, 1.95, 12.66], [1.95, 3.9, 12.66], [0.0, 3.9, 14.62], [-1.95, 1.95, 14.62], [-1.95, 1.95, 16.57], [-3.9, 1.95, 16.57], [1.95, 3.9, 16.57], [0.0, 3.9, 18.52], [-1.95, 1.95, 18.52], [-1.94, 1.94, 20.47], [-3.9, 1.95, 20.53], [1.95, 3.88, 20.43], [0.07, 3.83, 22.37], [-1.77, 1.78, 22.37], [-2.05, 2.05, 24.24], [-3.9, 1.95, 23.95], [1.91, 3.93, 24.47], [-2.92, 2.93, 36.44], [-3.41, 5.36, 35.77], [-1.95, 3.9, 34.23], [-2.44, 6.34, 33.46], [-2.92, 2.93, 31.88], [-3.41, 5.37, 31.11], [-1.95, 3.9, 29.51], [-2.42, 6.32, 28.74], [-2.95, 2.95, 27.22], [-3.43, 5.39, 26.43], [-7.8, 3.9, 36.44], [-0.48, 2.44, 35.77], [-6.83, 4.88, 34.23], [0.49, 3.41, 33.46], [-7.8, 3.9, 31.88], [-0.49, 2.44, 31.11], [-6.84, 4.86, 29.52], [0.49, 3.41, 28.79], [-7.8, 3.9, 27.27], [-0.46, 2.42, 26.43], [-0.97, 4.88, 36.44], [-5.36, 3.41, 35.77], [-3.9, 1.95, 34.23], [-4.39, 4.39, 33.46], [-0.97, 4.88, 31.88], [-5.37, 3.41, 31.11], [-3.9, 1.95, 29.51], [-4.39, 4.39, 28.79], [-0.95, 4.86, 27.22], [-5.38, 3.44, 26.43], [-5.85, 5.85, 36.44], [1.47, 4.39, 35.77], [-4.87, 6.83, 34.23], [-1.46, 1.46, 33.46], [-5.85, 5.85, 31.88], [1.47, 4.39, 31.11], [-4.86, 6.84, 29.52], [-1.48, 1.48, 28.74], [-5.85, 5.85, 27.3], [1.48, 4.36, 26.43]], "largest_force_eV_per_A": 0.059}, "run_times": ["structure search with the learned potential PET-MAD and D3 (115 atoms): 180 s on 16 vCPUs (AMD EPYC).", "r²SCAN+rVV10 potentials and edges of a bulk crystal in our DFT code (5 atoms): 4 s on 16 vCPUs (AMD EPYC).", "HSE06 band edges of a bulk crystal in our DFT code (5 atoms): 5 s on 16 vCPUs (Intel Xeon).", "r²SCAN+rVV10 relaxation of a slab in our DFT code, 5 runs (40 to 115 atoms): 55 to 358 s each on 16 vCPUs (AMD EPYC, Intel Xeon).", "r²SCAN+rVV10 single point of a slab in our DFT code, 5 runs (40 to 115 atoms): 44 to 301 s each on 16 vCPUs (AMD EPYC)."]}